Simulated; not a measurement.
{"material": "P2₁/m MoTe₂(001) on I4₁/amd GdVO₄(100)", "family": "metals on semiconductors and insulators", "design": {"substrate": "GdVO4", "film": "MoTe2 P2_1/m", "fit": 1}, "method": "One abrupt interface between two stoichiometric slabs in vacuum, at 0 K, with the film strained to the substrate. Indices are on the axes of each space group's standard setting. Each crystal was relaxed beforehand in r²SCAN+rVV10 in VASP. The learned potential PET-MAD ranked its faces and endings, and with D3 chose the arrangement, and but for magnetic metals and some other magnets set the film's thinning and inner displacements and each slab's far face, which DFT holds as they are. r²SCAN+rVV10 in our DFT code (PAW, 480 eV, dipole correction) relaxed up to 6 Å on each side of the interface, and the same atoms of each slab alone, for up to three pairs of endings. The values are those of the pair with the highest work of separation less the cost of its two cuts, which is the potential's less what the bare slabs gain in DFT. Band edges are those of the unstrained bulk crystals in HSE06, plus any spin–orbit shift from r²SCAN in VASP, lined up by the atoms' potentials in each slab's middle, and followed to the interface along any field there.", "check_against_measurements": {"summary": "The barriers were compared with published measurements on 249 pairs, whatever face was measured and with a pair's two barriers related by its measured gap, and were 0.45 eV off for electrons and 0.53 for holes (root mean square), with the largest misses on wide gaps. Their differences between two substrates under one metal beat predicting none, though for electrons only narrowly without the gaps of over 5 eV, but those between two metals on one substrate didn't: they were 0.44 eV off against 0.38, though 70% of those measured at 0.2 eV or more had the right sign. The works were compared with those of 62 pairs, mostly from liquid drops on ceramics or glass and then raised by 28% (the median by which the solid metals' calculated surface energies exceed their liquids' measured surface tensions), and were 0.76 J/m² too high on average, most of all on nitrides, SiC and diamond, and their differences were worse than predicting none (1.04 against 0.54 J/m²). The dipole is unchecked. Where two metals' barriers were calculated to differ by 0.65 eV or more, the measured difference was typically a third of that, so a ranking of metals is the calculation's, and may not hold in real contacts. The 25 electron barriers that were calculated at 0.6 eV or less, with 1.5 eV or more for holes, were 0.5 eV too low on average. About a fifth of the library was added after this comparison: most of its magnets, ordered alloys and semimetals, every crystal of over 24 atoms, and those with Pr, Nd or a noble gas. Eleven electron barriers with those metals, seven of them Cr's, were then 0.77 eV off, or 0.43 without Cr on BN, which was 2.2 eV too low. Three more were stopped unfinished.", "properties": {"electron barrier": {"bar": "missed, with an error in a change of substrate of 0.63 eV, against a bar of 0.40 and 1.31 for predicting no change", "least_change_taken_as_resolved": "0.65 eV"}, "hole barrier": {"bar": "missed, with an error in a change of substrate of 0.80 eV, against a bar of 0.40 and 1.71 for predicting no change", "least_change_taken_as_resolved": "0.8 eV"}}, "failed": {"a barrier's change between two metals on one substrate": "an error of 0.44 eV, against a bar of 0.40 and 0.38 for predicting no change", "work of separation": "an error in a change of 1.04 J/m², against a bar of 0.45 and 0.54 for predicting no change"}}, "known_limit": "Against measurements of liquid metals on crystals with a gap, this method's works of separation did worse than predicting no change. They are those of ideal, clean faces, and can be many times the measured ones, above all on diamond, SiC and nitrides. Where our DFT code holds a lanthanide's 4f shell in the core, it uses pslibrary's PAW files with an added f projector. That projector was set by agreement with VASP, so a repeat in VASP isn't wholly independent.", "warnings": ["The 4f electrons of Gd are held in the core, as for a trivalent atom, by pslibrary's PAW files with an added f projector that was set by agreement with VASP.", "Nothing tests how far the two crystals would react in time, or whether this interface could be grown. Other faces, endings or oxygen contents can give very different values."], "caution": "Some of these results are doubtful; see the notes after them.", "substrate": {"formula": "GdVO4", "space_group": "I4_1/amd", "lattice_lengths_A": [7.159, 7.159, 6.317], "face": "(100)", "cells_in_the_ending": 1, "outer_planes_before_relaxing": "O₂, Gd₂V₂O₄ at 1.3 Å, O₂ at 2.6 Å", "on_the_relaxed_bare_face": "each element's outermost atom lies at a depth of 0.0 Å for O, 1.2 Å for V and 1.3 Å for Gd", "hse06_gap_eV": 4.46, "r2scan_rvv10_gap_without_spin_orbit_coupling_eV": 3.31, "spin_orbit_coupling_included": true, "bare_ionisation_energy_eV": 8.59, "bare_electron_affinity_eV": 4.13}, "film": {"formula": "MoTe2", "space_group": "P2_1/m", "lattice_lengths_A": [6.331, 3.497, 14.167], "face": "(001)", "cells_in_the_ending": 1, "outer_planes_before_relaxing": "Te, Te at 0.6 Å, Mo₂ at 2.1 Å", "on_the_relaxed_bare_face": "each element's outermost atom lies at a depth of 0.0 Å for Te and 1.9 Å for Mo", "note": "The lattice lengths are the unstrained crystal's, and the bare levels the strained film's.", "bare_work_function_eV": 4.73}, "fit": "2 cells of MoTe₂(001) on 1 of GdVO₄(100), with [100] along [001], in 45.2 Å² and 96 atoms; the film is strained by +2.4% and −0.2% in the plane and −1.6% along its normal", "values": {"electron_barrier_eV": 0.9, "hole_barrier_eV": 3.56, "work_of_separation_J_per_m2": 0.41, "shortest_distance_across_A": 3.25, "interface_dipole_eV": -0.31}, "standard_errors": {"interface_dipole_eV": 0.01}, "definitions": {"electron_barrier_eV": "The substrate's conduction edge less the Fermi level.", "hole_barrier_eV": "The Fermi level less the substrate's valence edge.", "work_of_separation_J_per_m2": "The energy to part the interface into two relaxed slabs, with the film still strained.", "shortest_distance_across_A": "The shortest distance between an atom of the substrate and one of the film.", "interface_dipole_eV": "How far joining raises the film's levels against the substrate's, from where a common vacuum level puts them.", "standard_errors": "Rough allowances for tied endings, a field in a slab, charge in r²SCAN's bands or a semimetal's gap on the k-mesh. They aren't statistical, and leave out the method's own error."}, "search": ["the learned potential PET-MAD, with D3's dispersion, relaxed 32 placings of 2 pairs of endings, and has a work of separation of 0.48 J/m² for this one", "GdVO₄ ends, before relaxing and in one cell of its face, in O₂, Gd₂V₂O₄ at 1.3 Å, O₂ at 2.6 Å", "MoTe₂ ends, before relaxing and in one cell of its face, in Te, Te at 0.6 Å, Mo₂ at 2.1 Å", "the potential has no spin, and was given Y in place of Gd"], "other_endings": ["in the same DFT with MoTe₂ ending in another arrangement of the same planes, which ranks 0.00 J/m² behind: electron barrier 0.91 eV, hole barrier 3.55 eV, dipole −0.34 eV and work of separation 0.41 J/m², with a bare work function of 4.70 eV for MoTe₂ and Te–O nearest across (its joined cell's furthest atom, of Te, moved 0.21 Å)", "another pair of endings ties with the first, in this ranking or in the potential's alone, so its values could have come first"], "bonding": "shortest distance across 3.25 Å (Te–O, the film's atom first); contacts within 1.17 times their covalent radii and 0.7 Å of both atoms' shortest: Te–Gd 4.4 per nm² at 3.48–3.54 Å", "structure": {"cell_A": [[6.317, 0.0, 0.0], [0.0, 7.159, 0.0], [0.0, 0.0, 48.0]], "symbols": "O O Gd Gd V V O O O O O O O O Gd Gd V V O O O O O O O O Gd Gd V V O O O O O O O O Gd Gd V V O O O O O O O O Gd Gd V V O O O O O O O O Gd Gd V V O O O O O O Te Te Mo Mo Te Te Te Te Mo Mo Te Te Te Te Mo Mo Te Te Te Te Mo Mo Te Te", "substrate_atoms": 72, "positions_from_the_learned_potential_A": [[5.16, 3.58, 7.42], [5.9, 0.0, 7.42], [1.53, 7.16, 8.74], [3.21, 3.58, 8.74], [0.0, 3.58, 8.61], [4.74, 7.16, 8.61], [1.14, 2.27, 8.55], [3.6, 1.3, 8.56], [1.14, 4.88, 8.55], [3.6, 5.85, 8.55], [5.81, 7.15, 9.98], [5.25, 3.58, 9.98], [2.05, 7.15, 10.91], [2.69, 3.58, 10.91], [4.74, 3.58, 12.2], [6.31, 7.16, 12.2], [3.17, 7.16, 12.21], [1.57, 3.58, 12.21], [4.25, 5.84, 12.23], [0.48, 4.89, 12.22], [4.25, 1.31, 12.22], [0.49, 2.26, 12.22], [2.67, 3.58, 13.51], [2.07, 7.16, 13.51], [5.22, 3.58, 14.46], [5.83, 0.0, 14.46], [1.58, 0.0, 15.77], [3.16, 3.58, 15.77], [0.0, 3.58, 15.77], [4.74, 0.0, 15.77], [1.09, 2.26, 15.77], [3.65, 1.32, 15.77], [1.09, 4.9, 15.77], [3.65, 5.84, 15.77], [5.83, 0.0, 17.09], [5.22, 3.58, 17.09], [2.07, 0.0, 18.04], [2.67, 3.58, 18.04], [4.74, 3.58, 19.35], [0.0, 0.0, 19.35], [3.16, 0.0, 19.35], [1.58, 3.58, 19.35], [4.25, 5.84, 19.35], [0.49, 4.9, 19.35], [4.25, 1.32, 19.35], [0.49, 2.26, 19.35], [2.67, 3.58, 20.67], [2.07, 7.16, 20.67], [5.22, 3.58, 21.62], [5.83, 0.0, 21.62], [1.58, 0.0, 22.9], [3.16, 3.58, 22.91], [0.01, 3.58, 22.91], [4.73, 0.0, 22.91], [1.09, 2.27, 22.92], [3.64, 1.32, 22.91], [1.1, 4.89, 22.91], [3.64, 5.85, 22.91], [5.85, 7.16, 24.22], [5.21, 3.59, 24.22], [2.08, 7.15, 25.14], [2.65, 3.59, 25.16], [4.71, 3.58, 26.39], [0.05, 0.0, 26.38], [3.17, 0.01, 26.48], [1.59, 3.58, 26.52], [4.29, 5.85, 26.54], [0.46, 4.9, 26.58], [4.3, 1.32, 26.51], [0.46, 2.27, 26.57], [2.73, 3.57, 27.74], [2.05, 0.02, 27.71], [2.56, 3.59, 40.58], [5.75, 5.38, 40.0], [1.92, 5.38, 38.64], [4.2, 3.6, 38.44], [0.36, 3.6, 37.13], [3.56, 5.39, 36.51], [6.29, 5.38, 33.82], [3.18, 3.6, 33.05], [0.65, 3.69, 31.84], [4.66, 5.52, 31.64], [2.19, 5.39, 30.29], [5.28, 3.59, 29.8], [2.56, 0.02, 40.58], [5.75, 1.8, 40.0], [1.92, 1.8, 38.64], [4.2, 0.02, 38.44], [0.36, 0.02, 37.13], [3.56, 1.81, 36.51], [0.04, 1.82, 33.72], [3.13, 0.01, 33.22], [0.68, 7.08, 31.84], [4.68, 1.67, 31.65], [2.16, 1.79, 30.41], [5.4, 0.02, 29.67]], "relaxed_positions_A": [[5.16, 3.58, 7.42], [5.9, 0.0, 7.42], [1.53, 7.16, 8.74], [3.21, 3.58, 8.74], [0.0, 3.58, 8.61], [4.74, 7.16, 8.61], [1.14, 2.27, 8.55], [3.6, 1.3, 8.56], [1.14, 4.88, 8.55], [3.6, 5.85, 8.55], [5.81, 7.15, 9.98], [5.25, 3.58, 9.98], [2.05, 7.15, 10.91], [2.69, 3.58, 10.91], [4.74, 3.58, 12.2], [6.31, 7.16, 12.2], [3.17, 7.16, 12.21], [1.57, 3.58, 12.21], [4.25, 5.84, 12.23], [0.48, 4.89, 12.22], [4.25, 1.31, 12.22], [0.49, 2.26, 12.22], [2.67, 3.58, 13.51], [2.07, 7.16, 13.51], [5.22, 3.58, 14.46], [5.83, 0.0, 14.46], [1.58, 0.0, 15.77], [3.16, 3.58, 15.77], [0.0, 3.58, 15.77], [4.74, 0.0, 15.77], [1.09, 2.26, 15.77], [3.65, 1.32, 15.77], [1.09, 4.9, 15.77], [3.65, 5.84, 15.77], [5.83, 0.0, 17.09], [5.22, 3.58, 17.09], [2.07, 0.0, 18.04], [2.67, 3.58, 18.04], [4.74, 3.58, 19.35], [0.0, 0.0, 19.35], [3.16, 0.0, 19.35], [1.58, 3.58, 19.35], [4.25, 5.84, 19.35], [0.49, 4.9, 19.35], [4.25, 1.32, 19.35], [0.49, 2.26, 19.35], [2.67, 3.58, 20.67], [2.07, 7.16, 20.67], [5.22, 3.58, 21.62], [5.83, 0.0, 21.62], [1.58, 0.0, 22.94], [3.15, 3.58, 22.94], [-0.0, 3.58, 22.93], [4.74, 0.0, 22.93], [1.08, 2.27, 22.92], [3.66, 1.31, 22.92], [1.09, 4.89, 22.92], [3.66, 5.85, 22.92], [5.84, 7.16, 24.24], [5.22, 3.58, 24.24], [2.08, 7.16, 25.18], [2.66, 3.58, 25.19], [4.72, 3.58, 26.46], [0.04, 0.0, 26.46], [3.16, 0.01, 26.53], [1.6, 3.58, 26.55], [4.28, 5.85, 26.58], [0.47, 4.9, 26.61], [4.28, 1.32, 26.58], [0.47, 2.27, 26.61], [2.72, 3.59, 27.78], [2.04, 0.0, 27.76], [2.43, 3.59, 40.72], [5.61, 5.37, 40.13], [1.79, 5.37, 38.78], [4.07, 3.59, 38.58], [0.23, 3.59, 37.26], [3.43, 5.38, 36.65], [6.4, 5.38, 33.93], [3.22, 3.59, 33.28], [0.71, 3.59, 32.0], [4.76, 5.38, 31.79], [2.24, 5.38, 30.48], [5.38, 3.59, 29.87], [2.43, 0.01, 40.72], [5.61, 1.79, 40.13], [1.79, 1.79, 38.78], [4.07, 0.01, 38.58], [0.23, 0.01, 37.26], [3.43, 1.8, 36.65], [0.09, 1.8, 33.94], [3.22, 0.01, 33.28], [0.71, 7.18, 32.01], [4.76, 1.8, 31.8], [2.24, 1.8, 30.48], [5.4, 0.01, 29.86]], "largest_force_eV_per_A": 0.056}, "notes_on_the_results": {"warnings": ["MoTe₂ has few states at its Fermi level, which its faces, strain or doping can therefore move, and it's calculated without spin–orbit coupling."]}, "run_times": ["structure search with the learned potential PET-MAD and D3 (96 atoms): 190 s on 16 vCPUs (AMD EPYC).", "r²SCAN+rVV10 potentials and edges of a bulk crystal in our DFT code (12 atoms): 6 s on 16 vCPUs (AMD EPYC).", "HSE06 band edges of a bulk crystal in our DFT code (12 atoms): 31 s on 16 vCPUs (AMD EPYC).", "r²SCAN+rVV10 relaxation of a slab in our DFT code, 3 runs (72 to 96 atoms): 174 to 1,512 s each on 16 vCPUs (AMD EPYC).", "r²SCAN+rVV10 single point of a slab in our DFT code, 2 runs (96 atoms): 1,408 to 1,916 s each on 60 vCPUs (Intel Xeon).", "r²SCAN+rVV10 single point of a slab in our DFT code (72 atoms): 686 s on 16 vCPUs (AMD EPYC).", "r²SCAN+rVV10 relaxation of a slab in our DFT code, 2 runs (24 atoms): 47 to 62 s each on 16 vCPUs (AMD EPYC).", "r²SCAN+rVV10 single point of a slab in our DFT code, 2 runs (24 atoms): 52 to 150 s each on 16 vCPUs (AMD EPYC, Intel Xeon)."]}